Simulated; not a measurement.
{"formula": "CsNaThF6", "space_group": "P-3", "property": "effective masses", "method": {"name": "r²SCAN without spin–orbit coupling or phonons, as the bare bands' conductivity masses, averaged over each edge's carriers at 300 K", "program": "The DFT code and BoltzTraP2 26.3.1"}, "notes": ["A carrier's mass is the harmonic mean over directions.", "The distance to the next band is the least at one k-point, among the states within 0.1 eV of the edge.", "A density-of-states mass gives the effective density of states at 300 K, and can lie under the conductivity mass where a band isn't parabolic.", "Values are capped at 50 mₑ. A heavier mass is only rough, and the interpolation's noise can make it far too light.", "In reality an actinide's 5f bands are much changed by spin–orbit coupling and by correlation, which are left out, so the figures for any edge that is made of them are only a rough guide.", "Coordinates of k are in the reciprocal axes of the conventional cell.", "The remaining notes are on the crystal's structure and ground state.", "The gap of a halide in r²SCAN is typically 25 to 35% too narrow, by our tests."], "caution": "Some of these results are doubtful; see the notes after them.", "structure": {"cell": {"a": 6.375, "c": 8.67}, "sites": [["Cs", "2d", "1/3", "2/3", 0.1034], ["Na", "2c", 0, 0, 0.3007], ["Th", "2d", "1/3", "2/3", 0.6102], ["F", "6g", 0.0772, 0.389, 0.414], ["F", "6g", 0.1217, 0.3761, 0.7921]], "relaxed_in": "r²SCAN", "starting_structure": "a guess, made by putting other elements into another crystal's structure, and relaxing or resizing it with learned potentials"}, "values": {"electron_mass_mₑ": 11, "electron_masses_by_direction_mₑ": {"in the ab plane": 7.3, "along c": "over 50"}, "electron_density_of_states_mass_mₑ": 8.6, "effective_density_of_conduction_states_at_300_K_per_cm3": 6.3e+20, "conduction_bottom_at": "A", "distance_to_the_next_conduction_band_eV": 0.11, "hole_mass_mₑ": 21, "hole_masses_by_direction_mₑ": {"in the ab plane": 16, "along c": 47}, "hole_density_of_states_mass_mₑ": 26, "effective_density_of_valence_states_at_300_K_per_cm3": 3.2e+21, "valence_top_at": "near k = (0.47, −0.19, 0.47)", "distance_to_the_next_valence_band_eV": 0.0}, "ground_state": {"method": "r²SCAN", "program": "dft", "energy_above_hull_meV_per_atom": 0, "magnetic_order": "none"}, "notes_on_the_results": {"notes": ["Electrons, whose edge lies at A: 7.33 mₑ in the ab plane and 270 along c, with a harmonic mean of 10.8. Their density-of-states mass, with all bands and valleys, is 8.58 mₑ. At the edge's own wavevector, the next band lies 0.23 eV higher. Among the states within 0.1 eV of the edge, that vertical distance falls to about 0.11 eV.", "HSE06 puts the conduction bottom at Γ, so the electrons' masses may differ from these."], "on_the_method": {"known_error": "We have no test on bands as narrow as its electrons' and holes', whose masses depend strongly on the functional, and whose real carriers often hop as small polarons."}}, "run_times": {"this_property": ["r²SCAN single point with band energies, 5 runs (18 atoms, 36 k-points): from 5 s (bands at 40 k-points) to 27 s (bands at 320 k-points) on 16 vCPUs (AMD EPYC), summing to 90 s.", "r²SCAN single point with band energies (18 atoms, 36 k-points, bands at 1 k-point): 9 s on 4 vCPUs (AMD EPYC).", "BoltzTraP2, band interpolation and Boltzmann transport (18 atoms, 19 bands, 295 irreducible k-points): 8 s on 4 vCPUs (AMD EPYC).", "Together these used 25 vCPU-minutes."]}}